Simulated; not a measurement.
{"formula": "AuSiAs", "space_group": "C2", "property": "Seebeck coefficient against doping and temperature", "of": {"carriers": "electrons"}, "method": {"name": "Boltzmann equation at a constant relaxation time, on r²SCAN's bands with spin–orbit coupling", "program": "The DFT code and BoltzTraP2 26.3.1", "known_error": "In our tests on 18 doped crystals with gaps under 1 eV in r²SCAN, it missed 76 measured coefficients by 24 μV/K in the median, and nine in ten by under 100."}, "notes": ["BoltzTraP2 interpolated the bands from 620 k-points that symmetry leaves distinct, and misses further points near the edges by about 3 meV.", "The undoped values hang on the gap, and the coefficient above all on the assumption that electrons and holes have the same relaxation time. At 300 K they hold only for a perfect crystal, since a real one's defects can outnumber so few carriers. At 300 K the coefficient can be tens of μV/K off, since the sums count no state over 18 kT from the Fermi level.", "Each mass is that of one parabolic band with as many electrons and the same conductivity or Seebeck coefficient. Those are of the electrons alone, and count the undoped crystal's own among them.", "The values without an axis are for grains of all orientations side by side. In so low a symmetry the axes are the conductivity's principal ones, which are found anew at each doping and temperature.", "While one sign of carrier conducts, the coefficient depends on how the relaxation time changes with energy, and not on its length. The second set of values has scattering in proportion to the density of states, which in doped crystals missed measurements by more, nearly always falling short, and sometimes had the wrong sign.", "The highest power factor is sought among the dopings of 10¹⁷ to 10²¹ per cm³ that give the coefficient the carriers' own sign, and leave the Fermi level within 0.5 eV of the gap.", "Doping only moves the Fermi level in the static crystal's bands, which is crude at 10²¹ per cm³. Phonon drag and polarons are left out, and whether the crystal can be so doped or so heated isn't calculated."], "caution": "Some of these results are doubtful; see the notes after them.", "structure": {"cell": {"a": 7.409, "b": 6.152, "c": 6.238, "beta": 119.1}, "sites": [["Au", "4c", 0.2497, 0, 0.2624], ["Si", "4c", 0.1812, 0.8664, 0.5776], ["As", "4c", 0.1881, 0.618, 0.0882]], "relaxed_in": "r²SCAN", "starting_structure": "a guess, made by putting other elements into another crystal's structure, and relaxing or resizing it with learned potentials"}, "values": {"net_doping_per_cm3": [1e+18, 1e+19, 1e+20, 1e+21], "seebeck_coefficient_microvolt_per_K": {"300 K": [-515, -324, -158, -45], "600 K": [-545, -429, -240, -86], "900 K": [-9, -354, -290, -120]}, "seebeck_coefficient_with_scattering_by_density_of_states_microvolt_per_K": {"300 K": [-379, -199, -93, -16], "600 K": [-419, -335, -167, -41], "900 K": [61, -256, -218, -68]}, "seebeck_coefficient_by_axis_microvolt_per_K": {"best conducting": {"300 K": [-510, -319, -155, -45], "600 K": [-522, -426, -238, -86], "900 K": [44, -335, -289, -120]}, "second": {"300 K": [-503, -312, -147, -41], "600 K": [-584, -416, -227, -80], "900 K": [116, -419, -279, -112]}, "third": {"300 K": [-561, -366, -187, -48], "600 K": [-540, -459, -265, -91], "900 K": [-318, -314, -308, -126]}}, "conductivity_over_relaxation_time_1e18_per_ohm_m_s": {"300 K": [0.084, 0.83, 7.9, 67], "600 K": [0.084, 0.76, 7.4, 64], "900 K": [0.54, 0.86, 6.8, 60]}, "conductivity_over_relaxation_time_by_axis_1e18_per_ohm_m_s": {"best conducting": {"300 K": [0.13, 1.2, 12, 96], "600 K": [0.12, 1.1, 11, 91], "900 K": [0.86, 1.3, 9.9, 86]}, "second": {"300 K": [0.091, 0.89, 8.0, 55], "600 K": [0.078, 0.73, 7.0, 53], "900 K": [0.43, 0.73, 6.1, 49]}, "third": {"300 K": [0.035, 0.36, 4.0, 49], "600 K": [0.048, 0.43, 4.5, 46], "900 K": [0.32, 0.58, 4.5, 43]}}, "undoped_seebeck_coefficient_microvolt_per_K": {"300 K": 162, "600 K": 90, "900 K": 61}, "undoped_seebeck_coefficient_with_scattering_by_density_of_states_microvolt_per_K": {"300 K": 409, "600 K": 213, "900 K": 113}, "undoped_seebeck_coefficient_by_axis_microvolt_per_K": {"best conducting": {"300 K": 413, "600 K": 194, "900 K": 112}, "second": {"300 K": -898, "600 K": 233, "900 K": 185}, "third": {"300 K": 353, "600 K": -432, "900 K": -274}}, "undoped_conductivity_over_relaxation_time_1e18_per_ohm_m_s": {"300 K": 3.2e-05, "600 K": 0.038, "900 K": 0.54}, "undoped_conductivity_over_relaxation_time_by_axis_1e18_per_ohm_m_s": {"best conducting": {"300 K": 6.2e-05, "600 K": 0.066, "900 K": 0.88}, "second": {"300 K": 1.7e-05, "600 K": 0.026, "900 K": 0.44}, "third": {"300 K": 1.6e-05, "600 K": 0.02, "900 K": 0.3}}, "undoped_carriers_of_each_sign_per_cm3": {"300 K": 160000000000000.0, "600 K": 2.1e+17, "900 K": 3.4e+18}, "fermi_level_above_the_conduction_band_bottom_eV": {"300 K": [-0.07, -0.01, 0.07, 0.26], "600 K": [-0.22, -0.1, 0.03, 0.24], "900 K": [-0.29, -0.21, -0.03, 0.22]}, "conductivity_mass_in_electron_masses": {"300 K": [0.33, 0.34, 0.36, 0.42], "600 K": [0.37, 0.37, 0.38, 0.44], "900 K": [0.41, 0.41, 0.41, 0.47]}, "seebeck_mass_in_electron_masses": {"300 K": [1.2, 1.2, 1.4, 1.5], "600 K": [1.4, 1.4, 1.5, 1.5], "900 K": [1.5, 1.5, 1.5, 1.5]}, "highest_power_factor_over_relaxation_time_1e10_W_per_m_K2_s": {"300 K": 21, "600 K": 54, "900 K": 89}, "doping_at_that_power_factor_per_cm3": {"300 K": 2e+20, "600 K": 4e+20, "900 K": 6e+20}, "seebeck_coefficient_at_that_power_factor_microvolt_per_K": {"300 K": -120, "600 K": -142, "900 K": -153}, "gap_of_these_bands_eV": 0.58}, "ground_state": {"method": "r²SCAN", "program": "dft", "energy_above_hull_meV_per_atom": 46, "magnetic_order": "none"}, "notes_on_the_results": {"notes": ["The undoped crystal's own electrons and holes change the coefficient by 10 μV/K or more up to 10¹⁸ per cm³ at 600 K and up to 10¹⁹ at 900 K, and the second set's often at heavier doping and lower temperature too. Those values hang on the gap, and on giving electrons and holes the same relaxation time. r²SCAN usually makes a gap too narrow. HSE06 gives these bands a gap of 0.78 eV.", "The bands have a gap of 0.58 eV, against a gap of 0.60 eV without spin–orbit coupling.", "Within 0.3 eV of their bottom, the conduction bands have minima at a point near k = (0.52, 0, −0.67) (2 valleys, in one spin–orbit branch), at a point near k = (0.46, 0.32, 0.31) (4 valleys, in one spin–orbit branch, 0.03 eV higher), at a point near k = (0.52, 0, −0.65) (2 valleys, in one spin–orbit branch, 0.04 eV higher), at a point near k = (0.48, 0.29, −0.69) (4 valleys, in one spin–orbit branch, 0.06 eV higher) and further off at other points. Here k is in the reciprocal axes of the conventional cell. Valleys with a barrier of under 15 meV between them count as one. Where the coupling parts the spins, a valley that is named for a point may lie beside it.", "The remaining notes are on the crystal's structure and ground state.", "The crystal lies 46 meV per atom above another structure of this formula, one from our own calculations in space group Cc.", "At its size, the gap in r²SCAN is typically 20 to 40% too narrow, by our tests, and can be under half the real one."]}, "run_times": {"this_property": ["r²SCAN+SOC single point with band energies, 3 runs (6 atoms, 144 k-points): from 17 s (bands at 88 k-points) to 33 s (bands at 270 k-points) on 16 vCPUs (AMD EPYC), summing to 83 s.", "BoltzTraP2, band interpolation and Boltzmann transport (6 atoms, 10 bands, 620 irreducible k-points): 13 s on 4 vCPUs (AMD EPYC).", "BoltzTraP2, band interpolation and search for valleys (6 atoms, 10 bands, 620 irreducible k-points): 9 s on 4 vCPUs (AMD EPYC).", "Together these used 24 vCPU-minutes."]}}